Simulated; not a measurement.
{"series": "Competing phases: perovskite CaTiO₃ with 2 M for Ca and 2 Sc for Ti in 8 formula units, with its cations in a quasi-random order, stress-free", "what_changes": "M", "about": "These values are gathered from the members' own records, and the series may have further members that aren't given here. A pair of members is compared in the methods that have both. The methods disagree on it if two put it in opposite orders, each by more than any stated margin, and it's otherwise too close to tell if one is within that margin. Signs are counted likewise. A percentage is null where the mean size is within the margin. Agreement between methods doesn't show that they're right.", "quantities": [{"quantity": "its energy over the compounds into which it could split, in meV per formula unit", "methods_and_checks": ["DFT in VASP at 0 K, in small ordered cells, from structures that the learned potential PET-MAD proposed. Each functional has its own relaxations, but for HSE06, which is on the r²SCAN+rVV10 structures. For such cells it has no check against measurements. A doped cell is one arrangement in one shape of cell, either of which can decide the sign of a change."], "members": [{"member": "Bi", "note": "As the cell repeats, its added Bi and Sc atoms form endless rows of sites under 4 Å apart. The perovskite BiScO₃ cell ends in another form in the LDA than in r²SCAN+rVV10 and PBEsol, so their values are for different structures, in which some distances differ by about 0.6 Å or more, even at one volume.", "r²SCAN+rVV10": 94.0, "PBEsol": 87.1, "LDA": 96.9, "HSE06": 93.4}, {"member": "La", "note": "As the cell repeats, its added La and Sc atoms form endless rows of sites under 4 Å apart. ", "r²SCAN+rVV10": 70.5, "PBEsol": 57.5, "LDA": 69.7, "HSE06": 61.7}], "agreement": {"margin": 1.5, "all methods": {"on_each_member's_sign": {"agree": 2, "disagree": 0}, "on_each_pair's_order": {"agree": 1, "disagree": 0}}, "PBEsol against r²SCAN+rVV10": {"on_each_member's_sign": {"agree": 2, "disagree": 0}, "on_each_pair's_order": {"agree": 1, "disagree": 0}, "mean_difference": -9.95, "mean_absolute_difference_as_percent_of_the_mean_size": 12.1, "mean_absolute_difference_in_changes_between_members_as_percent_of_their_mean_size": 26.0}, "LDA against r²SCAN+rVV10": {"on_each_member's_sign": {"agree": 2, "disagree": 0}, "on_each_pair's_order": {"agree": 1, "disagree": 0}, "mean_difference": 1.05, "mean_absolute_difference_as_percent_of_the_mean_size": 2.2, "mean_absolute_difference_in_changes_between_members_as_percent_of_their_mean_size": 15.7}, "HSE06 against r²SCAN+rVV10": {"on_each_member's_sign": {"agree": 2, "disagree": 0}, "on_each_pair's_order": {"agree": 1, "disagree": 0}, "mean_difference": -4.7, "mean_absolute_difference_as_percent_of_the_mean_size": 5.7, "mean_absolute_difference_in_changes_between_members_as_percent_of_their_mean_size": 34.9}}}]}